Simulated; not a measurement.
{"formula": "Ca3ScRhO6", "space_group": "R-3c", "property": "infrared spectrum", "method": {"name": "r²SCAN, from the harmonic vibrations at Γ and the Born charges", "program": "dft", "known_error": "In our tests of r²SCAN on 200 measured infrared and Raman lines of 41 crystals, half of the frequencies were within 1.6% and nine in ten within 7%, soft ones worst, but no intensity was compared with a measurement."}, "notes": ["By symmetry, the optical modes are 4A1g + 10Eg, seen in Raman spectra alone; 6A2u + 11Eu, seen in infrared spectra alone; and 5A1u + 6A2g, seen in neither.", "Only a few kinds of bond are examined in naming a mode's motion, so it may also stretch others.", "The lines are at their harmonic, transverse frequencies. Stability away from Γ wasn't calculated. Intensities are areas, averaged over directions and for a mole of the formula as it's written. A relative one has the largest as 100, and is null where symmetry forbids the line. Brackets give the direction of the field that is absorbed. Only the main shares of the kinetic energy are given.", "The remaining notes are on the crystal's structure and ground state.", "In our tests on compounds of Rh, Ir, Pd, Pt or Au with oxygen or a halogen, the gap in r²SCAN was typically 30 to 50% narrower than HSE06's, which may itself be too wide."], "caution": "Some of these results are doubtful; see the notes after them.", "structure": {"cell": {"a": 9.237, "c": 10.813}, "sites": [["Ca", "18e", 0.3682, 0, 0.25], ["Sc", "6a", 0, 0, 0.25], ["Rh", "6b", 0, 0, 0], ["O", "36f", 0.0227, 0.1821, 0.382]], "relaxed_in": "r²SCAN", "starting_structure": "a guess, made by putting other elements into another crystal's structure, and relaxing or resizing it with learned potentials"}, "values": {"infrared_active_lines": 17, "strongest_line_cm-1": 400, "its_intensity_km_per_mol": 1637, "total_intensity_km_per_mol": 7930, "highest_polar_longitudinal_frequency_cm-1": 681, "lines": [{"frequency_cm-1": 147, "symmetry": "Eg", "relative_intensity": null, "raman_active": true, "kinetic_energy": "Ca 57%, Sc 22%, O 21%"}, {"frequency_cm-1": 149, "symmetry": "Eu (⊥ c)", "relative_intensity": 0, "raman_active": false, "kinetic_energy": "Rh 57%, O 30%"}, {"frequency_cm-1": 154, "symmetry": "A2g", "relative_intensity": null, "raman_active": false, "kinetic_energy": "Ca 69%, O 22%"}, {"frequency_cm-1": 160, "symmetry": "A2u (∥ c)", "relative_intensity": 5, "raman_active": false, "kinetic_energy": "Ca 82%"}, {"frequency_cm-1": 180, "symmetry": "A2u (∥ c)", "relative_intensity": 13, "raman_active": false, "kinetic_energy": "Ca 69%, O 16%"}, {"frequency_cm-1": 181, "symmetry": "Eu (⊥ c)", "relative_intensity": 0, "raman_active": false, "kinetic_energy": "Ca 86%"}, {"frequency_cm-1": 183, "symmetry": "Eg", "relative_intensity": null, "raman_active": true, "kinetic_energy": "Ca 56%, O 22%, Sc 22%"}, {"frequency_cm-1": 183, "symmetry": "A1g", "relative_intensity": null, "raman_active": true, "kinetic_energy": "Ca 99%"}, {"frequency_cm-1": 184, "symmetry": "A2g", "relative_intensity": null, "raman_active": false, "kinetic_energy": "O 66%, Ca 33%"}, {"frequency_cm-1": 197, "symmetry": "Eg", "relative_intensity": null, "raman_active": true, "kinetic_energy": "Ca 79%, O 21%"}, {"frequency_cm-1": 209, "symmetry": "Eu (⊥ c)", "relative_intensity": 91, "raman_active": false, "kinetic_energy": "Ca 54%, Rh 30%"}, {"frequency_cm-1": 212, "symmetry": "A1g", "relative_intensity": null, "raman_active": true, "kinetic_energy": "O 99%"}, {"frequency_cm-1": 216, "symmetry": "A1u", "relative_intensity": null, "raman_active": false, "kinetic_energy": "Ca 36%, Rh 33%, O 30%"}, {"frequency_cm-1": 218, "symmetry": "A2u (∥ c)", "relative_intensity": 0, "raman_active": false, "kinetic_energy": "O 88%"}, {"frequency_cm-1": 226, "symmetry": "Eu (⊥ c)", "relative_intensity": 24, "raman_active": false, "kinetic_energy": "Ca 69%, O 20%"}, {"frequency_cm-1": 228, "symmetry": "A2g", "relative_intensity": null, "raman_active": false, "kinetic_energy": "Ca 71%"}, {"frequency_cm-1": 262, "symmetry": "A1u", "relative_intensity": null, "raman_active": false, "kinetic_energy": "Rh 46%, Ca 34%, O 19%"}, {"frequency_cm-1": 263, "symmetry": "Eg", "relative_intensity": null, "raman_active": true, "kinetic_energy": "O 55%, Ca 45%"}, {"frequency_cm-1": 282, "symmetry": "A2g", "relative_intensity": null, "raman_active": false, "kinetic_energy": "O 58%, Sc 23%, Ca 19%"}, {"frequency_cm-1": 284, "symmetry": "Eg", "relative_intensity": null, "raman_active": true, "kinetic_energy": "O 58%, Ca 42%"}, {"frequency_cm-1": 284, "symmetry": "Eu (⊥ c)", "relative_intensity": 2, "raman_active": false, "kinetic_energy": "Sc 38%, Ca 32%, Rh 17%"}, {"frequency_cm-1": 298, "symmetry": "A1u", "relative_intensity": null, "raman_active": false, "kinetic_energy": "O 70%, Ca 28%"}, {"frequency_cm-1": 317, "symmetry": "Eu (⊥ c)", "relative_intensity": 0, "raman_active": false, "kinetic_energy": "O 72%, Sc 17%"}, {"frequency_cm-1": 318, "symmetry": "A2u (∥ c)", "relative_intensity": 63, "raman_active": false, "kinetic_energy": "Sc 59%, O 19%, Rh 18%"}, {"frequency_cm-1": 346, "symmetry": "Eg", "relative_intensity": null, "raman_active": true, "kinetic_energy": "O 87%", "motion": "stretches Sc–O"}, {"frequency_cm-1": 356, "symmetry": "Eu (⊥ c)", "relative_intensity": 0, "raman_active": false, "kinetic_energy": "O 89%"}, {"frequency_cm-1": 380, "symmetry": "Eg", "relative_intensity": null, "raman_active": true, "kinetic_energy": "O 94%"}, {"frequency_cm-1": 392, "symmetry": "Eu (⊥ c)", "relative_intensity": 6, "raman_active": false, "kinetic_energy": "O 84%"}, {"frequency_cm-1": 400, "symmetry": "A2u (∥ c)", "relative_intensity": 100, "raman_active": false, "kinetic_energy": "O 73%", "motion": "stretches Sc–O"}, {"frequency_cm-1": 408, "symmetry": "Eg", "relative_intensity": null, "raman_active": true, "kinetic_energy": "O 44%, Sc 40%, Ca 17%", "motion": "stretches Sc–O"}, {"frequency_cm-1": 417, "symmetry": "Eu (⊥ c)", "relative_intensity": 25, "raman_active": false, "kinetic_energy": "O 85%", "motion": "stretches Sc–O"}, {"frequency_cm-1": 441, "symmetry": "A2g", "relative_intensity": null, "raman_active": false, "kinetic_energy": "Sc 51%, O 42%", "motion": "stretches Sc–O"}, {"frequency_cm-1": 491, "symmetry": "A1g", "relative_intensity": null, "raman_active": true, "kinetic_energy": "O 100%", "motion": "stretches Sc–O"}, {"frequency_cm-1": 525, "symmetry": "A1u", "relative_intensity": null, "raman_active": false, "kinetic_energy": "O 89%", "motion": "stretches Sc–O"}, {"frequency_cm-1": 531, "symmetry": "A2u (∥ c)", "relative_intensity": 35, "raman_active": false, "kinetic_energy": "O 74%, Rh 19%", "motion": "stretches Rh–O"}, {"frequency_cm-1": 549, "symmetry": "Eu (⊥ c)", "relative_intensity": 29, "raman_active": false, "kinetic_energy": "O 80%, Rh 19%", "motion": "stretches Rh–O"}, {"frequency_cm-1": 578, "symmetry": "A1u", "relative_intensity": null, "raman_active": false, "kinetic_energy": "O 91%", "motion": "stretches Rh–O"}, {"frequency_cm-1": 592, "symmetry": "Eg", "relative_intensity": null, "raman_active": true, "kinetic_energy": "O 100%", "motion": "stretches Rh–O"}, {"frequency_cm-1": 593, "symmetry": "Eu (⊥ c)", "relative_intensity": 88, "raman_active": false, "kinetic_energy": "O 83%", "motion": "stretches Rh–O"}, {"frequency_cm-1": 619, "symmetry": "Eg", "relative_intensity": null, "raman_active": true, "kinetic_energy": "O 98%", "motion": "stretches Rh–O"}, {"frequency_cm-1": 628, "symmetry": "A2g", "relative_intensity": null, "raman_active": false, "kinetic_energy": "O 97%", "motion": "stretches Rh–O"}, {"frequency_cm-1": 651, "symmetry": "A1g", "relative_intensity": null, "raman_active": true, "kinetic_energy": "O 100%", "motion": "stretches Rh–O"}]}, "ground_state": {"method": "r²SCAN", "program": "dft", "energy_above_hull_meV_per_atom": 0, "magnetic_order": "none"}, "notes_on_the_results": {"notes": ["The second strongest line, at 209 cm⁻¹, is 91% as strong as the strongest, so a small error could make them change places.", "The Born charges, as means over directions and each element's atoms, are 2.63 for Ca, 3.52 for Sc, 1.27 for Rh and −2.11 for O. A line's dipole needn't follow from the mean Born charges, since their principal values run from 2.17 to 6.21 for Sc and from −2.89 to −1.42 for O."]}, "run_times": {"this_property": ["r²SCAN DFPT Γ-point phonons, permittivity and Born charges with their ground state (22 atoms, 54 k-points, further k-points of its own for the field's response): 43 s on 16 vCPUs (Intel Xeon)."]}}